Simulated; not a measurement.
{"property": "ideal shear strength", "host": "Si", "host_structure": "diamond-cubic", "load": "shear on (1 1 1) along [1 1 -2]", "guest": "S on 1 of 16 Si sites", "cell": "Si15S", "series": ["The ideal strength of diamond-cubic Si in shear on (1 1 1) along [1 1 -2], with a guest on 1 of 16 Si sites", "The ideal strength of diamond-cubic Si in shear on (1 1 1) along [1 1 -2], by its share of S on Si sites"], "definition": "The crystal's (1 1 1) planes, whose normal is z, are sheared evenly towards [1 1 -2], which is x, with its atoms and the other five stresses relaxed. The guests form an ordered, neutral superlattice, whether or not so much would dissolve. Its planes of guests can set the peak, so a random solution's strength may be quite different. The ideal strength is the first peak of the true stress against the engineering strain, along a path that keeps the cell's periodicity and the symmetry that the load leaves. It is an upper bound for a crystal with no defects, and real ones usually fail far below it. But where a guest's first peak comes at under 65% of the strain of the pure host's, its path is followed on, and a clearly higher peak is given in its place, unless the cell keeps a strain of over 5% along the load, or a change in energy of over 0.2 eV, once it's unloaded from there.", "method": "r²SCAN, PBEsol and RPBE each relaxed the crystal and followed its own path, in VASP 6.6.1 (a patched build), in a cell of 16 atoms with 216 k-points and Gaussian smearing of 0.1 eV. All values are from plane waves to 600 eV and the PAW datasets Si and S_h. Stresses were corrected for the basis's Pulay stress. An optimiser of ours relaxed whatever the load's symmetry leaves free, until what was left should change the stress by about 1% or 0.02 GPa, though a point, even the peak, can be some 6% high where the crystal is about to give way. The highest point was then nudged, within that symmetry, and relaxed again more tightly. A fall of under 2% or 0.1 GPa isn't counted as a peak. The peak is the highest calculated point, so its strain can be off by half a step, and its stress can be about 2% low. HSE06 is a single point at r²SCAN's peak, on 8 k-points. Its stress is the slope of its energy along that path, with r²SCAN's change to the finer mesh added, so it only estimates its own peak. The runs had no spin, and at the highest stress a start from parallel moments found no lower state. With no load, the cell was also relaxed from a shake, which found nothing over 0.015 eV lower. It was then relaxed with each unlike bond of the guest pulled open by 1 Å, and with two open, which led to a form that is 0.32 eV lower, and was kept. The pure host's path, on its own usual k-mesh, was tested near its highest stress, and further back if it was unstable there. The test took the phonons by finite displacements (Phonopy), at the 16 wavevectors of a supercell of 32 atoms with 64 k-points, and long waves in every direction from the elastic constants under that stress. It misses instabilities at other wavevectors, and any that has healed by that strain. Wavevectors are in the conventional cell's reciprocal vectors. Gaps are those on the k-mesh. There is no spin–orbit coupling, zero-point motion or temperature.", "known_errors": "Values of this sort haven't been checked against measurements. In a sample of cases, a finer k-mesh with less smearing moved most peaks by under 1%, but several metals' by up to 7%. Where a curve pauses, the mesh can also decide whether that pause counts as the first peak, and so change the value severalfold. Single points in a second code, our DFT code, on the same structures gave most peak stresses within 2%, and all over 1 GPa within 6%. Where PBEsol's peak was estimated in the same way as HSE06's, as a test, it missed that functional's own by 1% at the median, but by over 10% in a few cases. ", "doubts": ["Some of these results are doubtful; see the notes after them."], "peak_stress_GPa": {"r2SCAN": 7.2, "PBEsol": 4.91, "RPBE": 6.09, "HSE06": 7.37}, "agreement": "The methods span 2.46 GPa, or 38% of their mean size.", "strain_at_the_peak_percent": {"r2SCAN": 22.8, "PBEsol": 28.6, "RPBE": 21.0}, "how_the_path_ends": {"r2SCAN": "The stress falls steeply or the crystal gives way between the peak and a strain of 23.2%. Followed on to a strain of 44.2%, it didn't climb clearly higher.", "PBEsol": "The stress has a first peak of 4.08 GPa at a strain of 13.1%, where the guest probably rearranges, and then climbs higher. The stress passes through a smooth peak. Unloaded from the later peak, the cell is left with a strain of 0.6% along the load, and lies 0.11 eV above its start.", "RPBE": "The stress falls steeply or the crystal gives way between the peak and a strain of 21.4%."}, "earlier_instability": "Whether a distortion that the path forbids sets in earlier wasn't tested. In r²SCAN, in the pure host, no tested phonon or long wave is clearly unstable at a strain of 28.0%, where the stress is 98% of its highest.", "pure_host_peak_stress_on_the_same_k_points_GPa": {"r2SCAN": 9.46, "PBEsol": 6.7, "RPBE": 7.8}, "change_from_the_pure_host_percent": {"r2SCAN": -23.9, "PBEsol": -26.7, "RPBE": -21.9}, "agreement_on_the_change": "The methods agree on the sign. They span 4.8 percentage points, or 20% of their mean size.", "unstrained_crystal": {"space_group": "Imm2 (44)", "conventional_cell_to_which_the_indices_refer_as_a_mean_over_the_supercell": {"r2SCAN": {"a_ang": 5.426, "c_ang": 5.527, "gamma": 88.87}, "PBEsol": {"a_ang": 5.418, "c_ang": 5.502, "gamma": 88.93}, "RPBE": {"a_ang": 5.485, "c_ang": 5.595, "gamma": 88.89}}, "volume_that_the_guest_adds_good_to_about_1_r2SCAN_ang3": 3.3, "structure_r2SCAN": {"cell_ang": [[-2.302, 3.799, 6.345], [0.0, -7.597, 0.0], [6.749, -3.799, 0.0]], "atoms_ang": ["Si 0.052 0.000 3.209", "Si 2.358 0.000 3.078", "Si 1.449 0.000 5.201", "Si -1.171 -1.961 3.243", "Si -1.240 -2.053 5.600", "Si 3.302 -5.759 -0.005", "Si 3.399 -5.653 2.349", "Si -1.171 1.961 3.243", "Si -1.240 2.053 5.600", "Si 3.302 -1.838 -0.005", "Si 3.399 -1.944 2.349", "Si 0.007 -3.799 -0.005", "Si -0.007 -3.799 2.361", "Si 2.215 -3.799 3.179", "Si 2.226 -3.799 5.546", "S -0.037 0.000 0.026"]}}, "path_r2SCAN": {"columns": ["strain_percent", "stress_GPa", "energy_meV_per_atom", "volume_change_percent", "strain_along_z_percent", "the_Si–Si_bond_that_stretches_most_ang", "gap_eV"], "rows": ["0.0 | 0.0 | 0.0 | 0.0 | 0.0 | 2.433 | 0.84", "1.4 | 0.64 | 0.6 | -0.1 | 0.0 | 2.436 | 0.77", "3.5 | 1.57 | 3.5 | -0.2 | -0.1 | 2.44 | 0.66", "7.0 | 3.02 | 13.8 | -0.5 | -0.2 | 2.451 | 0.48", "10.5 | 4.33 | 30.4 | -0.8 | -0.2 | 2.466 | 0.3", "14.0 | 5.46 | 52.6 | -1.3 | -0.2 | 2.484 | 0.14", "17.5 | 6.35 | 79.6 | -1.8 | -0.3 | 2.513 | 0.0", "21.0 | 7.02 | 110.3 | -2.4 | -0.5 | 2.57 | 0.0", "22.8 | 7.2 | 126.7 | -2.8 | -0.6 | 2.659 | 0.0"]}, "path_PBEsol_strain_percent_and_stress_GPa": "0.0 -0.01; 1.4 0.55; 3.5 1.33; 7.0 2.53; 8.8 3.05; 10.5 3.52; 12.2 3.92; 13.1 4.08; 13.6 3.57; 17.1 4.08; 17.9 4.09; 18.4 4.04; 18.8 3.9; 22.3 4.39; 25.8 4.78; 27.8 4.91; 28.6 4.91; 29.3 4.89; 29.8 4.8; 30.2 4.66; 31.1 3.64; 32.8 3.6", "path_RPBE_strain_percent_and_stress_GPa": "0.0 0.0; 1.4 0.58; 3.5 1.43; 7.0 2.75; 10.5 3.92; 14.0 4.9; 17.5 5.64; 21.0 6.09", "at_the_highest_stress_r2SCAN": {"space_group": "Cm (8)", "stresses_xx_yy_zz_yz_xz_xy_GPa_tension_positive": [0.03, 0.0, 0.01, 0.0, 7.2, 0.0], "bonds_in_the_cell_with_their_lengths_unstrained_and_here_ang": ["1 Si–Si: 2.43 to 2.66", "2 Si–Si: 2.36 to 2.42", "2 Si–Si: 2.36 to 2.41", "2 Si–S: 2.20 to 2.24", "2 Si–Si: 2.36 to 2.40", "1 Si–Si: 2.37 to 2.41", "2 Si–Si: 2.36 to 2.39", "6 more sets", "1 Si–Si: 2.31 to 2.27", "2 Si–Si: 2.42 to 2.37", "1 Si–Si: 2.31 to 2.26"], "structure": {"cell_ang": [[-0.755, 3.892, 6.306], [0.0, -7.783, 0.0], [6.445, -3.892, 0.0]], "atoms_ang": ["Si 0.827 0.000 3.076", "Si 3.094 0.000 2.917", "Si 2.540 0.000 5.109", "Si -0.358 -1.989 3.290", "Si 0.020 -2.105 5.652", "Si 3.088 -5.881 -0.024", "Si 3.911 -5.735 2.236", "Si -0.358 1.989 3.290", "Si 0.020 2.105 5.652", "Si 3.088 -1.903 -0.024", "Si 3.911 -2.048 2.236", "Si -0.063 -3.892 0.059", "Si 0.589 -3.892 2.360", "Si 2.848 -3.892 3.156", "Si 3.389 -3.892 5.473", "S -0.235 0.000 0.233"]}}, "gaps_there_on_HSE06's_mesh_eV": {"HSE06": 0.0, "r2SCAN": 0.0}, "notes_on_the_results": {"doubts": ["In PBEsol the structure changes abruptly, or the stress dips, just past 13.1% strain and 4.08 GPa, so its highest stress may be another form's.", "The guest's cell distorts with no load, and only one of that distortion's orientations to the load was followed.", "In the lower form two of the guest's neighbours leave it and bond to those of the next guests, which sparser guests wouldn't allow."]}, "run_times": ["r²SCAN relaxation of the crystal, in VASP, 2 runs (2 atoms): 11 to 70 s each on 16 vCPUs (AMD EPYC).", "r²SCAN relaxations of the crystal with its guest, in VASP (16 atoms): 613 s on 32 vCPUs (AMD EPYC).", "r²SCAN relaxation of the crystal, in VASP, 2 runs (16 atoms): 351 to 477 s each on 32 vCPUs (AMD EPYC, Intel Xeon).", "r²SCAN relaxations along the path, in VASP, 10 runs (16 atoms): 476 to 1,736 s each on 32 vCPUs (AMD EPYC, Intel Xeon).", "r²SCAN relaxations along the path, in VASP, 3 runs (2 atoms): 659 to 1,257 s each on 16 vCPUs (AMD EPYC).", "r²SCAN phonons and stiffness of the unstrained crystal, in VASP (32 atoms): 748 s on 32 vCPUs (AMD EPYC).", "r²SCAN phonons and stiffness of the strained crystal, in VASP (32 atoms): 950 s on 32 vCPUs (AMD EPYC).", "r²SCAN single point at the peak, and a trial of moments, in VASP (16 atoms): 304 s on 32 vCPUs (Intel Xeon).", "HSE06 single point at the peak, in VASP (16 atoms): 103 s on 32 vCPUs (Intel Xeon).", "r²SCAN single point at the peak, in VASP (16 atoms): 22 s on 32 vCPUs (AMD EPYC).", "PBEsol relaxation of the crystal, in VASP, 2 runs (16 atoms): 159 to 387 s each on 32 vCPUs (AMD EPYC, Intel Xeon).", "PBEsol relaxations along the path, in VASP, 9 runs (16 atoms): 141 to 1,330 s each on 32 vCPUs (AMD EPYC, Intel Xeon).", "PBEsol relaxation of the crystal, in VASP (2 atoms): 8 s on 16 vCPUs (AMD EPYC).", "PBEsol relaxations along the path, in VASP (2 atoms): 208 s on 16 vCPUs (AMD EPYC).", "RPBE relaxation of the crystal, in VASP (16 atoms): 210 s on 32 vCPUs (AMD EPYC).", "RPBE relaxations along the path, in VASP, 2 runs (16 atoms): 924 to 1,497 s each on 32 vCPUs (AMD EPYC).", "RPBE relaxation of the crystal, in VASP (2 atoms): 9 s on 16 vCPUs (AMD EPYC).", "RPBE relaxations along the path, in VASP (2 atoms): 209 s on 16 vCPUs (AMD EPYC)."]}